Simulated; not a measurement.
{"property": "nucleation of a metal on a surface: a small cluster, flat against heaped", "metal": "Pd", "atoms": 5, "substrate": "Si(111), with one CH₃ on each top Si atom", "series": ["Pd clusters on Si(111), with one CH₃ on each top Si atom, by the number of atoms", "Clusters of 5 atoms on Si(111), with one CH₃ on each top Si atom, by the metal", "Clusters of 5 Pd atoms, by the substrate"], "slab": "The slab was cut from the bulk crystal, with 3 bilayers and an H-capped back. The lowest bilayer and its H are held. Its cell has 99 atoms. A cluster on top may be only metastable, and bindings can't be compared between metals here.", "method": "Plane-wave PAW DFT, with a dipole correction, a 2×2 k-mesh and 0.03 eV of Gaussian smearing, from which the energies are extrapolated to none. r²SCAN+rVV10 (cutoff 510 eV) chose the structures. PBEsol (510 eV) and rev-vdW-DF2 (510 eV) relaxed those again wherever they give a value, with no wider search. All are on r²SCAN+rVV10's lattice. In the DFT code each final energy had a search for lower electronic states with collinear spins, which doesn't try every magnetic order. There is no spin–orbit, zero-point or thermal term, and no vibrations were calculated. The free atom is in each method's lowest state, which needn't be the real atom's.", "search": "The learned potentials PET-MAD-S v1.6.0 and PET-OMat-S v1.0.0 (with D3) and a third one relaxed 566 random, grown and altered starts, some of them as deep as the lone adatom, and any that split or came within 4.3 Å of its periodic image was dropped. r²SCAN+rVV10 at 450 eV on a 1×1 k-mesh shifted off Γ began to relax 27 of their low structures, and went on with 8, of which 4 had the full settings. A potential also chose some of the relaxations' steps, but every structure here ends on DFT's own forces (at most 0.06 eV/Å, or 0.08 in the other relaxed methods).", "definitions": "A cluster is heaped if an atom sits on top of others, or stands over 1.2 Å above one and clearly further from the slab, so an upright one counts. Any other is called flat, and can be tilted, puckered or even three-dimensional. Either may be a saddle. One under which a bond of the slab has parted counts apart, as reacted. Reactions, alloying and defects weren't searched for. But for their difference, the energies are of the lower of flat and heaped, and a positive binding is a gain.", "known_errors": "This method missed our own marks against measurements. In r²SCAN+rVV10, dimers' binding on metals had a median error of 47% (0.09 eV; always guessing the measured median gives 34%), too strong in 6 of 14, with the right sign in 10 of 11 changes over 0.1 eV. Lone atoms' binding, nearly all on metals, had a median error of 26% (0.53 eV; always guessing the measured median gives 15%), too strong in 21 of 26, with the right sign in 48 of 62 changes over 0.1 eV. Whether the flat cluster of six is the lower gave the observed wetting in 50 of 59 pairs, and wrongly said 'wets' in 9 and 'does not wet' in 0, while guessing that metals alone are wetted gets 50. No nitride, silica or passivated face was among these. A search of twice the effort from another seed, on 25 random pairs of this sort, ended over 0.1 eV lower for 8 of 129 structures and as much higher for 1 (by at most 1.2 eV, or 11% of that one's binding against free atoms). It found 6 forms that the first hadn't, and missed 3. With a denser mesh (and a metal one layer thicker) or a wider sheet, the binding per atom of 12 clusters of four against free atoms moved by at most 0.09 eV (2%). Heaped less flat moved by at most 0.11 eV (10% of its mean size), but for one case whose new search missed the lowest heap, by 2.0 eV.", "doubts": ["Bulk Pd is magnetic in r²SCAN+rVV10, which the real metal isn't.", "Some of these results are doubtful; see the notes after them."], "note": "Its flat form's atoms differ in height by 2.1 Å, so that form isn't a level layer.", "energies_eV": {"heaped less flat, for the whole cluster (positive if flat is lower)": {"r²SCAN+rVV10": 6.5}, "binding per atom, against lone adatoms": {"r²SCAN+rVV10": 0.2}, "binding of the last atom, against a lone adatom": {"r²SCAN+rVV10": -0.27}, "energy per atom over the bulk metal": {"r²SCAN+rVV10": 0.69}, "binding per atom, against free atoms": {"r²SCAN+rVV10": 3.75}, "binding against two clusters, of 3 and 2 atoms": {"r²SCAN+rVV10": 5.57}}, "changes_of_form": ["In PBEsol the flat cluster fell apart.", "In rev-vdW-DF2 the flat cluster fell apart."], "reacted_over_the_lowest_intact_in_r²SCAN+rVV10_eV": -0.76, "structures_in_r²SCAN+rVV10": {"surface_cell_ang": [[11.53, 0.0], [-5.77, 9.99]], "flat": {"shape": "three-dimensional", "raised_atoms": 0, "distances_between_neighbours_ang": [2.85, 2.88, 2.91, 3.2], "each_atom's_nearest_in_the_slab_ang": ["Si 2.28, Si 2.37, Si 2.39, Si 2.40, Si 2.46, Si 2.48", "Si 2.45, Si 2.46, Si 2.51, Si 2.61, Si 2.62, Si 2.73", "Si 2.28, Si 2.40, Si 2.41, Si 2.42, Si 2.44, Si 2.46", "Si 2.41, Si 2.41, Si 2.43, Si 2.55, Si 2.56, Si 2.56", "Si 2.27, Si 2.34, Si 2.39, Si 2.40, Si 2.46, Si 2.50"], "heights_over_the_clean_slab's_highest_atom_but_H_ang": [-2.3, -4.11, -2.04, -3.92, -2.42], "largest_move_of_a_slab_atom_but_H_ang": 0.55, "atoms'_Hirshfeld_moments_muB": [0.0, 0.0, 0.0, 0.0, 0.0], "moment_of_the_cell_muB": 0.0, "highest_filled_and_lowest_empty_level_on_the_mesh_from_the_vacuum_eV": [-3.07, -2.75], "binding_within_the_cluster_lifted_off_and_frozen_eV": 5.23, "binding_of_that_frozen_cluster_to_the_slab_eV": 13.5, "distance_to_its_periodic_image_ang": 7.4, "atoms_from_its_middle_ang": ["Pd -2.09 1.57 0.66", "Pd -1.90 -0.62 -1.15", "Pd -0.17 -1.71 0.92", "Pd 2.27 -0.83 -0.97", "Pd 1.88 1.59 0.54"], "nearest_slab_atoms_ang": ["Si -0.10 0.50 0.40", "Si 3.98 0.59 0.32", "Si -4.17 0.47 0.35", "Si -2.08 3.93 0.31", "Si 1.83 3.97 0.29", "Si 3.82 2.86 1.17", "Si -4.10 2.77 1.18", "Si -0.15 -4.10 1.20", "Si -2.14 -2.96 0.33", "Si 3.86 0.57 -2.11", "Si 1.80 -2.91 -2.08", "Si 1.84 -2.96 0.37", "Si 1.99 -0.69 1.44", "Si 0.04 0.52 -2.11", "Si -2.38 -0.78 1.41", "Si -0.12 2.91 1.23", "Si -2.08 -2.89 -2.08", "Si -3.96 0.48 -2.06", "Si 3.74 -1.71 -2.87", "Si -0.11 -1.76 -2.87", "Si -1.97 1.60 -2.84", "Si -3.99 -1.75 -2.87", "H 0.36 -3.22 3.46", "H -3.53 1.95 3.45", "Si 1.92 1.69 -2.87", "H 2.79 2.74 3.42", "C -0.15 -4.12 3.11", "H -1.86 -1.62 3.72", "H 1.09 -0.51 3.73", "H -1.59 0.12 3.59", "H 0.35 1.97 3.48", "H -1.11 2.96 3.53", "C -2.27 -0.69 3.32", "C -4.10 2.81 3.08"]}, "heaped": {"shape": "three-dimensional", "raised_atoms": 4, "distances_between_neighbours_ang": [2.51, 2.51, 2.51, 2.68, 2.68, 2.74, 2.79, 2.79, 2.83], "each_atom's_nearest_in_the_slab_ang": ["Si 2.29, Si 2.46, Si 2.49", "H 1.92, H 2.12, C 2.41", "H 1.92, H 2.12, C 2.40", "H 4.37", "H 2.06, H 2.06, C 2.44"], "heights_over_the_clean_slab's_highest_atom_but_H_ang": [-0.44, 1.92, 1.92, 3.85, 1.81], "largest_move_of_a_slab_atom_but_H_ang": 0.92, "bader_charge_e": -0.43, "atoms'_Hirshfeld_moments_muB": [0.1, 0.4, 0.4, 0.5, 0.4], "moment_of_the_cell_muB": 2.0, "highest_filled_and_lowest_empty_level_on_the_mesh_from_the_vacuum_eV": [-3.95, -3.87], "binding_within_the_cluster_lifted_off_and_frozen_eV": 9.83, "binding_of_that_frozen_cluster_to_the_slab_eV": 2.4, "distance_to_its_periodic_image_ang": 8.8, "atoms_from_its_middle_ang": ["Pd 0.14 0.08 -2.25", "Pd -0.04 1.56 0.11", "Pd 1.33 -0.82 0.11", "Pd -0.08 -0.05 2.04", "Pd -1.35 -0.78 0.00"], "nearest_slab_atoms_ang": ["H 0.49 2.62 -1.40", "H 2.53 -0.86 -1.39", "H -2.69 -0.48 -1.53", "H -1.79 -2.08 -1.54", "H 1.51 -2.41 -1.28", "H -1.36 2.49 -1.28", "Si -0.59 -0.31 -4.38", "C 2.22 -1.82 -1.88", "C -0.50 2.83 -1.89", "C -2.67 -1.52 -1.91", "Si 1.52 -1.42 -3.63", "Si -0.49 2.05 -3.64", "H 2.49 1.49 -1.40", "H -3.57 -2.02 -1.56", "H -0.55 3.91 -1.95", "H 3.14 -2.41 -1.95", "H -0.34 -3.64 -1.46", "H -3.37 1.52 -1.46"]}, "reacted": {"shape": "three-dimensional", "distances_between_neighbours_ang": [2.75, 2.77, 2.83, 2.89, 2.95], "each_atom's_nearest_in_the_slab_ang": ["Si 2.45, Si 2.45, Si 2.46, Si 2.62, Si 2.66, Si 2.76", "Si 2.38, Si 2.39, Si 2.49, Si 2.50, Si 2.52, Si 2.56", "Si 2.36, Si 2.40, Si 2.42, Si 2.46, Si 2.47, Si 2.55", "Si 2.40, Si 2.47, Si 2.48, Si 2.49, Si 2.56, Si 2.61", "Si 2.45, Si 2.45, Si 2.46, Si 2.53, Si 2.54, Si 2.64"], "heights_over_the_clean_slab's_highest_atom_but_H_ang": [-4.41, -2.42, -2.52, -3.73, -3.75], "slab_bonds_parted": {"Si–Si": 2}, "largest_move_of_a_slab_atom_but_H_ang": 0.93, "atoms'_Hirshfeld_moments_muB": [0.0, 0.0, 0.0, 0.0, 0.0], "moment_of_the_cell_muB": 0.0, "highest_filled_and_lowest_empty_level_on_the_mesh_from_the_vacuum_eV": [-3.33, -2.93], "distance_to_its_periodic_image_ang": 6.8, "atoms_from_its_middle_ang": ["Pd 0.12 0.96 -1.04", "Pd -1.51 -0.09 0.94", "Pd 0.15 2.96 0.85", "Pd -0.63 -2.58 -0.36", "Pd 1.87 -1.24 -0.38"], "nearest_slab_atoms_ang": ["Si -2.07 2.21 0.61", "Si 0.38 -1.40 1.56", "Si 2.35 2.01 0.83", "Si 0.18 -1.22 -2.16", "Si 0.55 0.88 2.02", "Si -1.89 2.17 -1.74", "Si 2.23 -0.05 -2.51", "Si 2.22 2.12 -1.59", "Si -1.75 4.33 1.60", "Si 0.23 5.43 0.72", "Si -1.80 -2.48 1.82", "Si 0.22 -3.54 -2.50", "Si -3.66 -1.34 0.76", "Si -3.71 0.88 1.62", "Si 4.08 -1.31 -1.62", "Si 4.10 -1.29 0.81", "Si 2.19 4.29 1.58", "Si -1.68 -4.63 0.76", "Si -1.74 -4.57 -1.64", "Si 0.18 3.18 -2.44", "Si 2.34 -2.54 1.87", "Si -1.85 -0.09 -2.49", "H -1.33 3.34 3.84"]}}, "lone_adatom": {"binding_against_the_free_atom_eV": {"r²SCAN+rVV10": 3.55, "PBEsol": 3.95, "rev-vdW-DF2": 3.05}, "in_r²SCAN+rVV10": {"each_atom's_nearest_in_the_slab_ang": ["Si 2.37, Si 2.37, Si 2.37, Si 2.49, Si 2.50, Si 2.50"], "heights_over_the_clean_slab's_highest_atom_but_H_ang": [-2.91], "largest_move_of_a_slab_atom_but_H_ang": 0.14, "atoms'_Hirshfeld_moments_muB": [0.0], "moment_of_the_cell_muB": 0.0, "highest_filled_and_lowest_empty_level_on_the_mesh_from_the_vacuum_eV": [-3.73, -2.7]}}, "free_atom's_unpaired_electrons": {"r²SCAN+rVV10": 0.0, "PBEsol": 0.0, "rev-vdW-DF2": 0.0, "HSE06+D3(BJ)": 0.0}, "bulk_metal_cohesive_energy_eV": {"r²SCAN+rVV10": 4.44, "PBEsol": 4.44, "rev-vdW-DF2": 4.02}, "clean_slab_in_r²SCAN+rVV10": {"band_edges_from_the_vacuum_on_a_3x3_mesh_through_Gamma_eV": [-3.96, -2.72]}, "other_runs": "Those of the lone adatom, the clean slab and the other references are in this pair's record of two atoms, and each smaller cluster's in its own.", "notes_on_the_results": {"doubts": ["The lone adatom lies 2.9 Å below the slab's highest atom but H, and so in the surface or a hollow of it.", "An atom of the flat cluster of 4 lies 4.3 Å below the slab's highest atom but H, and so in the surface or a hollow of it.", "An atom of the flat cluster lies 4.1 Å below the slab's highest atom but H, and so in the surface or a hollow of it.", "The cluster that the energies use lies wholly beneath the slab's top layer, so they say nothing of how the metal binds to this surface or wets it.", "The flat cluster lies down in the surface or beneath it, and the heaped one higher, so heaped less flat compares two places, and isn't a preference of shape.", "The lowest cluster of 3 lies at another depth than this size's, by over 1.5 Å. So a binding that counts from such a one includes a change of place, and can be large and of either sign.", "With 2, 3 and 5 Pd a reacted structure lies lower in r²SCAN+rVV10, so the intact ones that the energies use are only metastable."]}, "run_times": ["relaxations with a learned potential, and not DFT, 4 runs (104 atoms): 2 to 25 s each on one shared H100.", "search for a cluster's structures on the learned potential PET-MAD-S v1.6.0 (104 atoms): 788 s on 8 vCPUs (AMD EPYC).", "search for a cluster's structures on the learned potential PET-OMat-S v1.0.0 (104 atoms): 635 s on 8 vCPUs (AMD EPYC).", "r²SCAN+rVV10 points of a first look at a cluster (first steps chosen on PET-MAD-S v1.6.0, corrected to them), in the DFT code, 4 runs (104 atoms): 81 to 130 s each on 8 vCPUs (AMD EPYC, AMD EPYC 9755).", "r²SCAN+rVV10 points of a first look at a cluster (first steps chosen on PET-OMat-S v1.0.0, corrected to them), in the DFT code, 10 runs (104 atoms): 92 to 289 s each on 8 vCPUs (AMD EPYC, AMD EPYC 9755, Intel Xeon).", "r²SCAN+rVV10 points of a first look at a cluster, in the DFT code, 9 runs (104 atoms): 69 to 243 s each on 8 vCPUs (AMD EPYC, AMD EPYC 9755, Intel Xeon).", "r²SCAN+rVV10 points that relax a cluster (first steps chosen on PET-OMat-S v1.0.0, corrected to them), in the DFT code, 3 runs (104 atoms): 73 to 761 s each on 8 vCPUs (AMD EPYC, AMD EPYC 9755).", "r²SCAN+rVV10 points that relax a cluster (first steps chosen on PET-MAD-S v1.6.0, corrected to them), in the DFT code, 3 runs (104 atoms): 55 to 157 s each on 8 vCPUs (AMD EPYC, AMD EPYC 9755, Intel Xeon).", "r²SCAN+rVV10 points that relax a cluster, with the search for lower states (first steps chosen on PET-MAD-S v1.6.0, corrected to them), in the DFT code, 3 runs (104 atoms): 427 to 1,057 s each on 16 vCPUs (AMD EPYC, Intel Xeon, Intel Xeon 6975P-C).", "search for a cluster's structures at the lone adatom's depth, on the learned potential PET-MAD-S v1.6.0, 2 runs (104 atoms): 166 to 292 s each on 16 vCPUs (AMD EPYC, Intel Xeon).", "search for a cluster's structures at the lone adatom's depth, on the learned potential PET-OMat-S v1.0.0, 2 runs (104 atoms): 191 to 195 s each on 16 vCPUs (AMD EPYC, Intel Xeon).", "r²SCAN+rVV10 points of a first look at a cluster (first steps chosen on PET-MAD-S v1.6.0, corrected to them), in the DFT code, 3 runs (104 atoms): 20 to 22 s each on one H100.", "r²SCAN+rVV10 points of a first look at a cluster (first steps chosen on PET-OMat-S v1.0.0, corrected to them), in the DFT code (104 atoms): 20 s on one H100.", "r²SCAN+rVV10 points that relax a cluster (first steps chosen on PET-MAD-S v1.6.0, corrected to them), in the DFT code, 2 runs (104 atoms): 20 to 27 s each on one H100.", "r²SCAN+rVV10 points that relax a cluster, with the search for lower states (first steps chosen on PET-MAD-S v1.6.0, corrected to them), in the DFT code (104 atoms): 42 s on one H100.", "PBEsol points that relax a cluster, with the search for lower states (first steps chosen on PET-MAD-S v1.6.0, corrected to them), in the DFT code (104 atoms): 36 s on one H100.", "rev-vdW-DF2 points that relax a cluster, with the search for lower states (first steps chosen on PET-MAD-S v1.6.0, corrected to them), in the DFT code (104 atoms): 48 s on one H100.", "r²SCAN+rVV10 single points of a cluster lifted off its slab, with the search for lower states, in the DFT code (5 atoms): 14 s on one H100.", "PBEsol points that relax a cluster, with the search for lower states (first steps chosen on PET-MAD-S v1.6.0, corrected to them), in the DFT code (104 atoms): 460 s on 16 vCPUs (Intel Xeon).", "rev-vdW-DF2 points that relax a cluster, with the search for lower states (first steps chosen on PET-MAD-S v1.6.0, corrected to them), in the DFT code (104 atoms): 772 s on 16 vCPUs (Intel Xeon).", "r²SCAN+rVV10 single points of a cluster lifted off its slab, with the search for lower states, in the DFT code (5 atoms): 233 s on 8 vCPUs (Intel Xeon)."]}